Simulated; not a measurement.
{"formula": "Mg4Pt3Au", "space_group": "P4/mmm", "property": "orbital make-up of the electronic states", "method": {"name": "r²SCAN, with Löwdin's projections of the states", "program": "our DFT code", "known_error": "In our tests on 61 crystals, our DFT code and VASP agreed within 0.05 eV on a centre and 1 point on a share nine times in ten, but another choice of orbitals often changes a share by 10 to 60% of itself, and typically moves a centre by 0.1 eV, or by 0.3 for an early metal's d and 0.7 for a metal's p."}, "notes": ["Our DFT code projects the states on free atoms' orbitals, made orthogonal by Löwdin's method, and our own script averages over energy, so counts and shares are approximate.", "A shell's centre is the mean energy of the middle 80% of its filled states, over all its element's atoms, and its marks are the means around their 10% and 90% points. Its count includes its share of the bonds, so a formally empty shell has one too.", "Energies are from the Fermi level, and states are counted down to −12 eV. A shell may have gaps between its marks, so its centre is a mean and needn't be a level. Weight in a distant band can pull a mark far out, and the centre too.", "Densities of states are of both spins, and are converged to about 5%, except beside narrow peaks and in dips. Those at the Fermi level are averaged over about 0.1 eV, so beside a steep edge they take in its tail.", "These states are calculated without spin–orbit coupling, which would split Au 5d and Pt 5d."], "caution": "Some of these results are doubtful; see the notes after them.", "structure": {"cell": {"a": 3.018, "c": 14.001}, "sites": [["Mg", "2g", 0, 0, 0.1217], ["Mg", "2g", 0, 0, 0.3648], ["Pt", "1c", 0.5, 0.5, 0], ["Pt", "2h", 0.5, 0.5, 0.2449], ["Au", "1d", 0.5, 0.5, 0.5]], "relaxed_in": "r²SCAN", "starting_structure": "a guess, made by putting other elements into another crystal's structure, and relaxing or resizing it with learned potentials"}, "values": {"filled_shells": {"Pt 5d": {"electrons_per_atom": 9.4, "centre_eV": -3.4, "lower_mark_eV": -5.0, "upper_mark_eV": -2.0}, "Au 5d": {"electrons_per_atom": 9.8, "centre_eV": -5.12, "lower_mark_eV": -6.3, "upper_mark_eV": -3.7}}, "states_at_the_fermi_level_per_eV_per_atom": 0.22, "mean_states_per_eV_per_atom_in_ranges_from_the_fermi_level": {"−1.5 to 0 eV": 0.26, "−0.3 to 0 eV": 0.22, "0 to 0.3 eV": 0.21, "0 to 1.5 eV": 0.28}, "shares_at_the_fermi_level_percent": {"Pt 5d": 20, "Au 5d": 3, "the rest": 77}, "states_at_the_fermi_level_per_eV_per_atom_of_its_element": {"Pt 5d": 0.12, "Au 5d": 0.052}}, "ground_state": {"method": "r²SCAN", "program": "our DFT code", "energy_above_hull_meV_per_atom": 7, "magnetic_order": "none"}, "notes_on_the_results": {"notes": ["Within 1.5 eV of the Fermi level the density of states, per eV and atom and averaged over about 0.1 eV, is highest (0.37) at +0.60 eV. Within 1.5 eV of the Fermi level it is lowest (0.21) at +0.20 eV.", "The rest of the states lies in shells that aren't named, such as most elements' outer s, or in no orbital, as between the atoms. At the Fermi level it is so large that the named shells are a poor description. Most metals' empty p shells aren't projected on, so their neighbours' counts and shares take in part of that weight."]}, "run_times": {"this_property": ["Our DFT code, r²SCAN single point with density of states (8 atoms, 432 k-points, 2,420-point k-mesh for the density of states): 12 s on 16 vCPUs (AMD EPYC)."]}}